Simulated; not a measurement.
{"formula": "Hf5Ge3N", "space_group": "P6_3/mcm", "property": "orbital make-up of the electronic states", "method": {"name": "r²SCAN, with Löwdin's projections of the states", "program": "our DFT code", "known_error": "In our tests on 61 crystals, our DFT code and VASP agreed within 0.05 eV on a centre and 1 point on a share nine times in ten, but another choice of orbitals often changes a share by 10 to 60% of itself, and typically moves a centre by 0.1 eV, or by 0.3 for an early metal's d and 0.7 for a metal's p."}, "notes": ["Our DFT code projects the states on free atoms' orbitals, made orthogonal by Löwdin's method, and our own script averages over energy, so counts and shares are approximate.", "A shell's centre is the mean energy of the middle 80% of its filled states, over all its element's atoms, and its marks are the means around their 10% and 90% points. Its count includes its share of the bonds, so a formally empty shell has one too.", "What a shell has below the lowest energy that is counted, as in the 2s bands of N, O and F, is left out, so its count can be short.", "Energies are from the Fermi level, and states are counted down to −12 eV, or −17 for Ge 4s. A shell may have gaps between its marks, so its centre is a mean and needn't be a level. Weight in a distant band can pull a mark far out, and the centre too.", "Densities of states are of both spins, and are converged to about 5%, except beside narrow peaks and in dips. Those at the Fermi level are averaged over about 0.1 eV, so beside a steep edge they take in its tail.", "The rest of the states lies in shells that aren't named, such as most elements' outer s, or in no orbital, as between the atoms. Most metals' empty p shells aren't projected on, so their neighbours' counts and shares take in part of that weight.", "These states are calculated without spin–orbit coupling, which would split Hf 5d."], "values": {"filled_shells": {"Hf 5d": {"electrons_per_atom": 3.0, "centre_eV": -2.7, "lower_mark_eV": -7.2, "upper_mark_eV": -0.4}, "Ge 4s": {"electrons_per_atom": 1.3, "centre_eV": -9.36, "lower_mark_eV": -10.7, "upper_mark_eV": -6.0}, "Ge 4p": {"electrons_per_atom": 3.0, "centre_eV": -3.27, "lower_mark_eV": -5.9, "upper_mark_eV": -1.6}, "N 2p": {"electrons_per_atom": 4.1, "centre_eV": -4.9, "lower_mark_eV": -6.3, "upper_mark_eV": -2.7}}, "states_at_the_fermi_level_per_eV_per_atom": 0.32, "mean_states_per_eV_per_atom_in_ranges_from_the_fermi_level": {"−1.5 to 0 eV": 0.43, "−0.3 to 0 eV": 0.45, "0 to 0.3 eV": 0.24, "0 to 1.5 eV": 0.36}, "shares_at_the_fermi_level_percent": {"Hf 5d": 85, "Ge 4p": 8, "N 2p": 2, "the rest": 4}, "states_at_the_fermi_level_per_eV_per_atom_of_its_element": {"Hf 5d": 0.49, "Ge 4s": 0.004, "Ge 4p": 0.079, "N 2p": 0.057}}, "structure": {"cell": {"a": 7.88, "c": 5.581}, "sites": [["Hf", "4d", "1/3", "2/3", 0], ["Hf", "6g", 0.2334, 0, 0.25], ["Ge", "6g", 0.5964, 0, 0.25], ["N", "2b", 0, 0, 0]], "relaxed_in": "r²SCAN", "starting_structure": "a guess, made by putting other elements into a known structure and scaling its cell"}, "ground_state": {"method": "r²SCAN", "program": "our DFT code", "energy_above_hull_meV_per_atom": 0, "magnetic_order": "none"}, "notes_on_the_results": {"notes": ["Within 1.5 eV of the Fermi level the density of states, per eV and atom and averaged over about 0.1 eV, is highest (0.54) at −0.35 eV. Within 1.5 eV of the Fermi level it is lowest (0.22) at +0.20 eV."]}, "run_times": {"this_property": ["Our DFT code, r²SCAN single point with density of states (18 atoms, 175 k-points, 1,200-point k-mesh for the density of states): 61 s on 16 vCPUs (AMD EPYC)."]}}